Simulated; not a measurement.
{"material": "Fm-3m NdS(100) on Pmc2₁ ScAlN₂(110) [wurtzite (10-10)]", "family": "metals on semiconductors and insulators", "design": {"substrate": "ScAlN2", "film": "NdS", "fit": 1}, "method": "One abrupt interface between two stoichiometric slabs in vacuum, at 0 K, with the film strained to the substrate. Indices are on the axes of each space group's standard setting. Each crystal was relaxed beforehand in r²SCAN+rVV10 in VASP. The learned potential PET-MAD ranked its faces and endings, and with D3 chose the arrangement, and but for magnetic metals and some other magnets set the film's thinning and inner displacements and each slab's far face, which DFT holds as they are. r²SCAN+rVV10 in our DFT code (PAW, 480 eV, dipole correction) relaxed up to 6 Å on each side of the interface, and the same atoms of each slab alone, for up to three pairs of endings. The values are those of the pair with the highest work of separation less the cost of its two cuts, which is the potential's less what the bare slabs gain in DFT. Band edges are those of the unstrained bulk crystals in HSE06, plus any spin–orbit shift from r²SCAN in VASP, lined up by the atoms' potentials in each slab's middle, and followed to the interface along any field there.", "check_against_measurements": {"summary": "The barriers were compared with published measurements on 249 pairs, whatever face was measured and with a pair's two barriers related by its measured gap, and were 0.45 eV off for electrons and 0.53 for holes (root mean square), with the largest misses on wide gaps. Their differences between two substrates under one metal beat predicting none, though for electrons only narrowly without the gaps of over 5 eV, but those between two metals on one substrate didn't: they were 0.44 eV off against 0.38, though 70% of those measured at 0.2 eV or more had the right sign. The works were compared with those of 62 pairs, mostly from liquid drops on ceramics or glass and then raised by 28% (the median by which the solid metals' calculated surface energies exceed their liquids' measured surface tensions), and were 0.76 J/m² too high on average, most of all on nitrides, SiC and diamond, and their differences were worse than predicting none (1.04 against 0.54 J/m²). The dipole is unchecked. Where two metals' barriers were calculated to differ by 0.65 eV or more, the measured difference was typically a third of that, so a ranking of metals is the calculation's, and may not hold in real contacts. The 25 electron barriers that were calculated at 0.6 eV or less, with 1.5 eV or more for holes, were 0.5 eV too low on average. About a fifth of the library was added after this comparison: most of its magnets, ordered alloys and semimetals, every crystal of over 24 atoms, and those with Pr, Nd or a noble gas. Eleven electron barriers with those metals, seven of them Cr's, were then 0.77 eV off, or 0.43 without Cr on BN, which was 2.2 eV too low. Three more were stopped unfinished.", "properties": {"electron barrier": {"bar": "missed, with an error in a change of substrate of 0.63 eV, against a bar of 0.40 and 1.31 for predicting no change", "least_change_taken_as_resolved": "0.65 eV"}, "hole barrier": {"bar": "missed, with an error in a change of substrate of 0.80 eV, against a bar of 0.40 and 1.71 for predicting no change", "least_change_taken_as_resolved": "0.8 eV"}}, "failed": {"a barrier's change between two metals on one substrate": "an error of 0.44 eV, against a bar of 0.40 and 0.38 for predicting no change", "work of separation": "an error in a change of 1.04 J/m², against a bar of 0.45 and 0.54 for predicting no change"}}, "warnings": ["The 4f electrons of Nd are held in the core, as for a trivalent atom, by pslibrary's PAW files with an added f projector that was set by agreement with VASP.", "ScAlN₂ is a small ordered cell, which stands for a crystal whose mixed atoms are usually disordered. Its gap and band edges may differ from a random one's by a few tenths of an eV.", "Nothing tests how far the two crystals would react in time, or whether this interface could be grown. Other faces, endings or oxygen contents can give very different values."], "caution": "Some of these results are doubtful; see the notes after them.", "substrate": {"formula": "ScAlN2", "space_group": "Pmc2_1", "lattice_lengths_A": [3.322, 5.916, 4.934], "face": "(110)", "cells_in_the_ending": 1, "outer_planes_before_relaxing": "ScAlN₂, ScAlN₂ at 1.0 Å, ScAlN₂ at 3.0 Å", "on_the_relaxed_bare_face": "each element's outermost atom lies at a depth of 0.0 Å for Sc, 0.1 Å for N and 0.5 Å for Al", "hse06_gap_eV": 4.21, "r2scan_rvv10_gap_without_spin_orbit_coupling_eV": 3.37, "spin_orbit_coupling_included": false, "bare_ionisation_energy_eV": 5.17, "bare_electron_affinity_eV": 0.96}, "film": {"formula": "NdS", "space_group": "Fm-3m", "lattice_lengths_A": [5.735, 5.735, 5.735], "face": "(100)", "cells_in_the_ending": 1, "outer_planes_before_relaxing": "NdS, NdS at 2.9 Å", "on_the_relaxed_bare_face": "each element's outermost atom lies at a depth of 0.0 Å for S and 0.3 Å for Nd", "note": "The lattice lengths are the unstrained crystal's, and the bare levels the strained film's.", "bare_work_function_eV": 2.43}, "fit": "6 cells of NdS(100) on 3 of ScAlN₂(110), with [011] along [1-11], in 100.4 Å² and 228 atoms; the film is strained by +3.8% and −1.9% in the plane and −0.1% along its normal", "values": {"electron_barrier_eV": 1.32, "hole_barrier_eV": 2.89, "work_of_separation_J_per_m2": 1.2, "shortest_distance_across_A": 2.45, "interface_dipole_eV": 0.15}, "standard_errors": {}, "definitions": {"electron_barrier_eV": "The substrate's conduction edge less the Fermi level.", "hole_barrier_eV": "The Fermi level less the substrate's valence edge.", "work_of_separation_J_per_m2": "The energy to part the interface into two relaxed slabs, with the film still strained.", "shortest_distance_across_A": "The shortest distance between an atom of the substrate and one of the film.", "interface_dipole_eV": "How far joining raises the film's levels against the substrate's, from where a common vacuum level puts them."}, "search": ["the learned potential PET-MAD, with D3's dispersion, relaxed 32 placings, and has a work of separation of 1.31 J/m² for this one", "ScAlN₂ ends, before relaxing and in one cell of its face, in ScAlN₂, ScAlN₂ at 1.0 Å, ScAlN₂ at 3.0 Å", "NdS ends, before relaxing and in one cell of its face, in NdS, NdS at 2.9 Å", "ScAlN₂'s indices are on its ordered cell's axes, and its (110) is the (10-10) face of its parent wurtzite", "the potential has no spin, and was given La in place of Nd"], "other_endings": [], "bonding": "shortest distance across 2.45 Å (Nd–N, the film's atom first); contacts within 1.17 times their covalent radii and 0.7 Å of both atoms' shortest: Nd–N 5.0 per nm² at 2.45–2.73 Å, S–Sc 3.0 per nm² at 2.56–3.05 Å, Nd–Al 3.0 per nm² at 3.02–3.54 Å, Nd–Sc 1.0 per nm² at 3.22 Å", "structure": {"cell_A": [[4.934, 6.784, 0.0], [-9.868, 6.784, 0.0], [0.0, 0.0, 46.08]], "symbols": "N Sc Al N N Al Sc N N Sc Al N N Al Sc N N Sc Al N N Al Sc N N Sc Al N N Al Sc N N Sc Al N N Al Sc N N Sc Al N N Al Sc N N Sc Al N N Al Sc N N Sc Al N N Al Sc N N Sc Al N N Al Sc N N Sc Al N N Al Sc N N Sc Al N N Al Sc N N Sc Al N N Al Sc N N Sc Al N N Al Sc N N Sc Al N N Al Sc N N Sc Al N N Al Sc N N Sc Al N N Al Sc N N Sc Al N N Al Sc N N Sc Al N N Al Sc N N Sc Al N N Al Sc N N Sc Al N N Al Sc N N Sc Al N N Al Sc N Nd S Nd S Nd S Nd S Nd S Nd S Nd S Nd S Nd S Nd S Nd S Nd S Nd S Nd S Nd S Nd S Nd S Nd S Nd S Nd S Nd S Nd S Nd S Nd S Nd S Nd S Nd S Nd S Nd S Nd S", "substrate_atoms": 168, "positions_from_the_learned_potential_A": [[-5.37, 4.73, 6.72], [-2.42, 11.46, 6.57], [-2.27, 8.01, 7.05], [-0.53, 7.91, 6.68], [-7.93, 6.41, 7.5], [-4.9, 13.14, 7.53], [-0.01, 9.66, 7.56], [-2.77, 9.68, 7.66], [-5.26, 6.38, 9.49], [-7.41, 6.29, 9.53], [-2.37, 9.66, 9.58], [-0.5, 9.54, 9.58], [-2.96, 8.08, 10.39], [-4.86, 7.99, 10.46], [-4.94, 4.52, 10.5], [-2.78, 11.26, 10.54], [-0.31, 8.01, 12.36], [-2.47, 7.97, 12.39], [-2.38, 11.28, 12.43], [-5.43, 4.39, 12.49], [-2.96, 9.74, 13.3], [-4.84, 9.63, 13.36], [-4.94, 6.16, 13.4], [-7.71, 6.12, 13.42], [-0.31, 9.64, 15.26], [-2.47, 9.59, 15.28], [-7.31, 6.12, 15.33], [-5.43, 6.02, 15.39], [-2.96, 11.36, 16.19], [-4.84, 11.26, 16.25], [-0.0, 7.78, 16.3], [-2.77, 7.74, 16.32], [-5.24, 4.48, 18.15], [-2.47, 11.22, 18.18], [-2.38, 7.75, 18.22], [-0.5, 7.64, 18.28], [-7.9, 6.2, 19.09], [-4.84, 12.88, 19.15], [-0.0, 9.41, 19.19], [-2.77, 9.37, 19.22], [-5.25, 6.14, 21.04], [-7.41, 6.11, 21.07], [-2.38, 9.4, 21.1], [-0.5, 9.31, 21.21], [-2.96, 7.88, 22.0], [-4.82, 7.73, 21.96], [-4.97, 4.32, 22.04], [-2.76, 11.03, 22.15], [-0.33, 7.77, 23.96], [-2.46, 7.82, 23.97], [-2.36, 11.07, 24.07], [-5.42, 4.25, 24.11], [-3.1, 9.56, 25.01], [-4.79, 9.44, 24.4], [-4.68, 6.0, 24.99], [-7.63, 5.9, 25.03], [-5.37, 11.51, 6.72], [2.52, 4.68, 6.57], [-7.2, 8.01, 7.05], [-5.46, 7.91, 6.68], [1.93, 6.41, 7.5], [0.04, 6.36, 7.53], [-4.94, 9.66, 7.56], [-7.7, 9.68, 7.66], [4.61, 6.38, 9.49], [2.46, 6.29, 9.53], [-7.3, 9.66, 9.58], [-5.43, 9.54, 9.58], [-7.9, 8.08, 10.39], [0.08, 1.21, 10.46], [-4.94, 11.3, 10.5], [2.16, 4.48, 10.54], [-5.24, 8.01, 12.36], [-7.4, 7.97, 12.39], [2.56, 4.5, 12.43], [-5.43, 11.18, 12.49], [1.97, 2.95, 13.3], [0.09, 2.85, 13.36], [-4.94, 12.94, 13.4], [2.16, 6.12, 13.42], [-5.24, 9.64, 15.26], [-7.4, 9.59, 15.28], [2.56, 6.12, 15.33], [-5.43, 12.8, 15.39], [1.97, 4.58, 16.19], [0.09, 4.47, 16.25], [-4.94, 7.78, 16.3], [-7.71, 7.74, 16.32], [-5.24, 11.26, 18.15], [2.46, 4.44, 18.18], [-7.31, 7.75, 18.22], [-5.43, 7.64, 18.28], [1.97, 6.2, 19.09], [0.09, 6.1, 19.15], [-4.94, 9.41, 19.19], [-7.71, 9.37, 19.22], [-5.24, 12.93, 21.05], [2.46, 6.12, 21.06], [-7.32, 9.38, 21.09], [-5.44, 9.31, 21.21], [-7.91, 7.86, 22.07], [0.09, 0.93, 22.03], [-4.91, 11.12, 22.0], [2.12, 4.23, 22.01], [-5.19, 7.73, 23.89], [-7.33, 7.75, 24.06], [2.48, 4.27, 23.86], [-5.5, 11.04, 24.01], [1.95, 2.79, 24.9], [0.23, 2.6, 24.45], [-4.75, 12.67, 25.04], [1.93, 5.76, 24.89], [-0.44, 4.73, 6.72], [-2.42, 4.68, 6.57], [2.67, 8.01, 7.05], [-0.53, 1.12, 6.68], [-3.0, 6.41, 7.5], [-4.9, 6.36, 7.53], [-0.01, 2.88, 7.56], [-2.77, 2.9, 7.66], [-0.33, 6.38, 9.49], [-2.48, 6.29, 9.53], [-2.37, 2.87, 9.58], [-0.5, 2.75, 9.58], [1.97, 8.08, 10.39], [0.08, 7.99, 10.46], [-0.01, 4.52, 10.5], [-2.78, 4.48, 10.54], [-0.31, 1.23, 12.36], [2.46, 7.97, 12.39], [-2.38, 4.5, 12.43], [-0.5, 4.39, 12.49], [-2.96, 2.95, 13.3], [0.09, 9.63, 13.36], [-0.0, 6.16, 13.4], [-2.77, 6.12, 13.42], [-0.31, 2.85, 15.26], [-2.47, 2.81, 15.28], [-2.38, 6.12, 15.33], [-0.5, 6.02, 15.39], [-2.96, 4.58, 16.19], [-4.84, 4.47, 16.25], [-0.0, 1.0, 16.3], [2.16, 7.74, 16.32], [-0.31, 4.48, 18.15], [-2.47, 4.44, 18.18], [2.56, 7.75, 18.22], [-0.5, 0.86, 18.28], [-2.96, 6.2, 19.09], [-4.84, 6.1, 19.15], [-0.0, 2.63, 19.19], [-2.77, 2.59, 19.22], [-0.32, 6.16, 21.05], [-2.47, 6.1, 21.06], [-2.4, 2.58, 21.11], [-0.52, 2.48, 21.2], [1.98, 7.85, 22.11], [0.1, 7.75, 22.01], [-0.01, 4.3, 21.95], [-2.83, 4.21, 22.05], [-0.34, 0.91, 24.02], [2.4, 7.68, 24.14], [-2.42, 4.21, 23.89], [-0.56, 4.11, 23.93], [-3.04, 2.79, 25.02], [0.14, 9.42, 24.59], [-0.21, 5.83, 24.9], [-2.64, 5.88, 24.77], [2.38, 4.79, 39.25], [-4.61, 12.14, 39.51], [-4.61, 12.14, 36.45], [2.38, 4.79, 36.43], [2.38, 4.79, 33.5], [-4.61, 12.14, 33.5], [-4.63, 12.14, 30.54], [-4.2, 9.32, 30.53], [2.32, 4.65, 27.02], [-4.81, 12.14, 27.57], [-4.2, 9.31, 39.25], [-1.32, 9.88, 39.51], [-1.32, 9.88, 36.45], [-4.2, 9.31, 36.43], [-4.2, 9.31, 33.5], [-1.32, 9.87, 33.5], [-1.32, 9.89, 30.55], [-0.92, 7.06, 30.64], [-4.01, 9.33, 27.56], [-1.12, 9.93, 27.56], [-0.91, 7.05, 39.25], [1.96, 7.62, 39.51], [1.97, 7.62, 36.45], [-0.91, 7.05, 36.43], [-0.91, 7.05, 33.5], [1.96, 7.61, 33.5], [1.97, 7.61, 30.59], [2.37, 4.78, 30.45], [-1.03, 7.12, 27.86], [1.95, 7.54, 27.74], [-0.09, 1.4, 39.25], [-7.08, 8.75, 39.51], [-7.08, 8.75, 36.45], [-0.09, 1.4, 36.43], [-0.09, 1.39, 33.5], [-7.08, 8.74, 33.5], [-7.07, 8.75, 30.61], [-6.69, 5.92, 30.53], [-0.07, 1.48, 27.78], [-6.97, 8.72, 27.76], [-6.67, 5.92, 39.25], [-3.79, 6.49, 39.51], [-3.79, 6.49, 36.45], [-6.67, 5.92, 36.43], [-6.67, 5.92, 33.5], [-3.79, 6.48, 33.5], [-3.8, 6.49, 30.54], [-3.37, 3.66, 30.47], [-6.93, 5.9, 27.55], [-4.01, 6.44, 27.56], [-3.38, 3.66, 39.25], [-0.5, 4.22, 39.51], [-0.5, 4.23, 36.45], [-3.38, 3.66, 36.43], [-3.38, 3.65, 33.5], [-0.5, 4.22, 33.5], [-0.5, 4.23, 30.51], [-0.09, 1.4, 30.6], [-3.2, 3.61, 27.36], [-0.45, 4.35, 27.43]], "relaxed_positions_A": [[-5.37, 4.73, 6.72], [-2.42, 11.46, 6.57], [-2.27, 8.01, 7.05], [-0.53, 7.91, 6.68], [-7.93, 6.41, 7.5], [-4.9, 13.14, 7.53], [-0.01, 9.66, 7.56], [-2.77, 9.68, 7.66], [-5.26, 6.38, 9.49], [-7.41, 6.29, 9.53], [-2.37, 9.66, 9.58], [-0.5, 9.54, 9.58], [-2.96, 8.08, 10.39], [-4.86, 7.99, 10.46], [-4.94, 4.52, 10.5], [-2.78, 11.26, 10.54], [-0.31, 8.01, 12.36], [-2.47, 7.97, 12.39], [-2.38, 11.28, 12.43], [-5.43, 4.39, 12.49], [-2.96, 9.74, 13.3], [-4.84, 9.63, 13.36], [-4.94, 6.16, 13.4], [-7.71, 6.12, 13.42], [-0.31, 9.64, 15.26], [-2.47, 9.59, 15.28], [-7.31, 6.12, 15.33], [-5.43, 6.02, 15.39], [-2.96, 11.36, 16.19], [-4.84, 11.26, 16.25], [-0.0, 7.78, 16.3], [-2.77, 7.74, 16.32], [-5.24, 4.48, 18.15], [-2.47, 11.22, 18.18], [-2.38, 7.75, 18.22], [-0.5, 7.64, 18.28], [-7.9, 6.2, 19.09], [-4.84, 12.88, 19.15], [-0.0, 9.41, 19.19], [-2.77, 9.37, 19.22], [-5.24, 6.14, 21.03], [-7.4, 6.12, 21.1], [-2.36, 9.41, 21.1], [-0.48, 9.31, 21.18], [-2.96, 7.89, 21.96], [-4.83, 7.76, 22.0], [-4.97, 4.32, 22.08], [-2.73, 11.04, 22.11], [-0.3, 7.82, 23.96], [-2.46, 7.87, 23.96], [-2.37, 11.08, 24.08], [-5.42, 4.27, 24.11], [-3.09, 9.58, 24.96], [-4.87, 9.45, 24.63], [-4.66, 6.02, 25.0], [-7.69, 5.91, 24.98], [-5.37, 11.51, 6.72], [2.52, 4.68, 6.57], [-7.2, 8.01, 7.05], [-5.46, 7.91, 6.68], [1.93, 6.41, 7.5], [0.04, 6.36, 7.53], [-4.94, 9.66, 7.56], [-7.7, 9.68, 7.66], [4.61, 6.38, 9.49], [2.46, 6.29, 9.53], [-7.3, 9.66, 9.58], [-5.43, 9.54, 9.58], [-7.9, 8.08, 10.39], [0.08, 1.21, 10.46], [-4.94, 11.3, 10.5], [2.16, 4.48, 10.54], [-5.24, 8.01, 12.36], [-7.4, 7.97, 12.39], [2.56, 4.5, 12.43], [-5.43, 11.18, 12.49], [1.97, 2.95, 13.3], [0.09, 2.85, 13.36], [-4.94, 12.94, 13.4], [2.16, 6.12, 13.42], [-5.24, 9.64, 15.26], [-7.4, 9.59, 15.28], [2.56, 6.12, 15.33], [-5.43, 12.8, 15.39], [1.97, 4.58, 16.19], [0.09, 4.47, 16.25], [-4.94, 7.78, 16.3], [-7.71, 7.74, 16.32], [-5.24, 11.26, 18.15], [2.46, 4.44, 18.18], [-7.31, 7.75, 18.22], [-5.43, 7.64, 18.28], [1.97, 6.2, 19.09], [0.09, 6.1, 19.15], [-4.94, 9.41, 19.19], [-7.71, 9.37, 19.22], [-5.23, 12.92, 21.05], [2.47, 6.12, 21.09], [-7.32, 9.37, 21.11], [-5.44, 9.31, 21.17], [-7.9, 7.86, 22.07], [0.09, 0.94, 22.07], [-4.88, 11.09, 22.02], [2.1, 4.23, 21.96], [-5.21, 7.75, 23.88], [-7.34, 7.76, 24.1], [2.49, 4.3, 23.8], [-5.5, 11.05, 23.97], [1.95, 2.84, 24.85], [0.19, 2.64, 24.55], [-4.8, 12.67, 25.05], [1.93, 5.77, 24.79], [-0.44, 4.73, 6.72], [-2.42, 4.68, 6.57], [2.67, 8.01, 7.05], [-0.53, 1.12, 6.68], [-3.0, 6.41, 7.5], [-4.9, 6.36, 7.53], [-0.01, 2.88, 7.56], [-2.77, 2.9, 7.66], [-0.33, 6.38, 9.49], [-2.48, 6.29, 9.53], [-2.37, 2.87, 9.58], [-0.5, 2.75, 9.58], [1.97, 8.08, 10.39], [0.08, 7.99, 10.46], [-0.01, 4.52, 10.5], [-2.78, 4.48, 10.54], [-0.31, 1.23, 12.36], [2.46, 7.97, 12.39], [-2.38, 4.5, 12.43], [-0.5, 4.39, 12.49], [-2.96, 2.95, 13.3], [0.09, 9.63, 13.36], [-0.0, 6.16, 13.4], [-2.77, 6.12, 13.42], [-0.31, 2.85, 15.26], [-2.47, 2.81, 15.28], [-2.38, 6.12, 15.33], [-0.5, 6.02, 15.39], [-2.96, 4.58, 16.19], [-4.84, 4.47, 16.25], [-0.0, 1.0, 16.3], [2.16, 7.74, 16.32], [-0.31, 4.48, 18.15], [-2.47, 4.44, 18.18], [2.56, 7.75, 18.22], [-0.5, 0.86, 18.28], [-2.96, 6.2, 19.09], [-4.84, 6.1, 19.15], [-0.0, 2.63, 19.19], [-2.77, 2.59, 19.22], [-0.33, 6.17, 21.04], [-2.5, 6.1, 21.1], [-2.4, 2.58, 21.13], [-0.51, 2.47, 21.17], [1.99, 7.85, 22.1], [0.11, 7.77, 22.05], [-0.03, 4.3, 21.96], [-2.83, 4.2, 22.03], [-0.34, 0.94, 24.03], [2.36, 7.72, 24.18], [-2.43, 4.22, 23.92], [-0.57, 4.12, 23.91], [-3.06, 2.83, 25.05], [0.07, 9.45, 24.78], [-0.16, 5.88, 24.88], [-2.64, 5.95, 24.64], [2.36, 4.55, 38.99], [-4.63, 11.9, 39.25], [-4.63, 11.9, 36.19], [2.36, 4.55, 36.17], [2.36, 4.55, 33.24], [-4.63, 11.9, 33.24], [-4.61, 11.91, 30.37], [-4.24, 9.07, 30.41], [2.34, 4.38, 26.87], [-4.83, 11.97, 27.51], [-4.22, 9.07, 38.99], [-1.34, 9.64, 39.25], [-1.34, 9.64, 36.19], [-4.22, 9.07, 36.17], [-4.22, 9.07, 33.24], [-1.34, 9.63, 33.24], [-1.33, 9.64, 30.33], [-0.91, 6.82, 30.48], [-4.0, 9.21, 27.51], [-1.09, 9.67, 27.33], [-0.93, 6.81, 38.99], [1.95, 7.38, 39.25], [1.95, 7.38, 36.19], [-0.93, 6.81, 36.17], [-0.93, 6.81, 33.24], [1.95, 7.37, 33.24], [1.92, 7.37, 30.39], [2.36, 4.54, 30.29], [-1.11, 6.87, 27.78], [1.89, 7.31, 27.59], [-0.11, 1.16, 38.99], [-7.1, 8.51, 39.25], [-7.09, 8.51, 36.19], [-0.11, 1.16, 36.17], [-0.11, 1.15, 33.24], [-7.1, 8.5, 33.24], [-7.08, 8.5, 30.4], [-6.67, 5.69, 30.4], [-0.12, 1.25, 27.79], [-7.09, 8.45, 27.63], [-6.69, 5.68, 38.99], [-3.81, 6.25, 39.25], [-3.81, 6.25, 36.19], [-6.69, 5.68, 36.17], [-6.69, 5.68, 33.24], [-3.81, 6.24, 33.24], [-3.79, 6.24, 30.38], [-3.4, 3.41, 30.38], [-6.98, 5.67, 27.5], [-4.03, 6.25, 27.52], [-3.4, 3.42, 38.99], [-0.52, 3.98, 39.25], [-0.52, 3.99, 36.19], [-3.4, 3.42, 36.17], [-3.4, 3.41, 33.24], [-0.52, 3.98, 33.24], [-0.53, 4.01, 30.34], [-0.12, 1.17, 30.48], [-3.19, 3.37, 27.44], [-0.45, 4.1, 27.33]], "largest_force_eV_per_A": 0.041}, "notes_on_the_results": {"known_limit": "Against measurements of liquid metals on crystals with a gap, this method's works of separation did worse than predicting no change. They are those of ideal, clean faces, and can be many times the measured ones, above all on diamond, SiC and nitrides. "}, "run_times": ["structure search with the learned potential PET-MAD and D3 (228 atoms): 269 s on 16 vCPUs (Intel Xeon).", "r²SCAN+rVV10 potentials and edges of a bulk crystal in our DFT code (8 atoms): 4 s on 16 vCPUs (AMD EPYC).", "HSE06 band edges of a bulk crystal in our DFT code (8 atoms): 5 s on 16 vCPUs (AMD EPYC).", "r²SCAN+rVV10 relaxation of a slab in our DFT code, 3 runs (60 to 228 atoms): 69 to 2,733 s each on 16 vCPUs (Intel Xeon).", "r²SCAN+rVV10 single point of a slab in our DFT code (228 atoms): 436 s on 60 vCPUs (Intel Xeon).", "r²SCAN+rVV10 single point of a slab in our DFT code, 2 runs (60 to 168 atoms): 76 to 230 s each on 16 vCPUs (Intel Xeon)."]}